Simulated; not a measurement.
{"formula": "TlGd(CO3)2", "space_group": "C2/c", "property": "magnetic ground state among collinear orders", "method": {"name": "r²SCAN", "program": "dft", "known_error": "On compounds whose moments are Gd's in our tests, it told rightly whether a magnet has a net moment or is an antiferromagnet in 74 of 88, and gave a net moment to 14 of the 68 antiferromagnets. Its competing phases and elements may have used any of our builds. Put on one zero, their energies agreed within 0.13 meV per atom in nine of ten, but about one magnetic run in fifty ended in another state."}, "notes": ["The moments are spins alone, and a site's is that within a sphere whose radius is about 0.4 of its atom's shortest bond.", "The values with spin–orbit coupling rest on a further run, with no atom moved and the spins started along c. All the others leave it out.", "The gap in r²SCAN is typically 20 to 30% too narrow, by our tests.", "With spin–orbit coupling a gap in r²SCAN is usually too narrow, so it needn't be nearer the real one than the gap without."], "caution": "Some of these results are doubtful; see the notes after them.", "structure": {"cell": {"a": 8.849, "b": 9.452, "c": 7.11, "beta": 111.29}, "sites": [["Tl", "4e", 0, 0.1092, 0.25], ["Gd", "4e", 0, 0.5992, 0.25], ["C", "8f", 0.2273, 0.3779, 0.2519], ["O", "8f", 0.0854, 0.3812, 0.1062], ["O", "8f", 0.1719, 0.22, 0.7342], ["O", "8f", 0.2433, 0.0211, 0.6186]], "relaxed_in": "r²SCAN", "starting_structure": "a guess, made by putting other elements into another crystal's structure, and relaxing or resizing it with learned potentials"}, "values": {"magnetic_order": "antiferromagnetic", "kind_of_order_is_decided_in_this_method": false, "net_moment_μB_per_formula_unit": 0.0, "site_moments_μB": {"Gd": [6.87, -6.87]}, "with_spin_orbit": {"sizes_of_spin_moments_μB": {"Gd": 6.85}}, "without_it_on_the_same_k_points": {"sizes_of_spin_moments_μB": {"Gd": 6.87}}, "list_of_orders": [{"order": "the ground state's order (spins opposed in all of the Gd–Gd pairs at 4.02 Å and all at 5.38 Å)", "energy_meV_per_magnetic_atom": -0.1}, {"order": "spins opposed in all of the Gd–Gd pairs at 4.02 Å and half at 5.38 Å", "energy_meV_per_magnetic_atom": -0.1}, {"order": "spins opposed in half of the Gd–Gd pairs at 4.02 Å and all at 5.38 Å", "energy_meV_per_magnetic_atom": -0.1}, {"order": "spins opposed in all of the Gd–Gd pairs at 4.02 Å and none at 5.38 Å", "energy_meV_per_magnetic_atom": -0.1}, {"order": "parallel spins", "energy_meV_per_magnetic_atom": 0}]}, "ground_state": {"method": "r²SCAN", "program": "dft", "energy_above_hull_meV_per_atom": 0}, "notes_on_the_results": {"notes": ["By their coarse meshes of k-points, the list's energies can be several meV off.", "The lowest orders that were compared lie within 1 meV per magnetic atom of each other, so in this method the crystal would order only below about 10 K, if at all, unless other pairs of spins couple more strongly.", "The magnetic order is undecided, since the lowest states are too close to rank with confidence. One of them has a net moment of 7.0 μB per formula unit, and the values are for another. Spins are opposed in all of the Gd–Gd pairs at 4.02 Å and in all at 5.38 Å. The spins form alternating (001) layers, 3.3 Å apart.", "This is the lowest state found from ten collinear starts. The list's distances and energies, per Gd, are from rougher runs with fewer k-points, on the structure relaxed from parallel spins. With the full k-points, and relaxed only where that promised a gain, this state lies 0.1 meV per Gd below parallel spins. Relaxing this order promised next to no gain, so its structure is the one to which the parallel start relaxed. The list leaves out further states, from −0.1 up."]}}